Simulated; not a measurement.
{"formula": "La3RuAu", "space_group": "Pnma", "property": "plasma frequency and Fermi velocity", "method": {"name": "r²SCAN", "program": "The DFT code and BoltzTraP2 26.3.1", "known_error": "In our tests on 28 metals, its plasma frequencies missed the measured ones by 13% in the median and were mostly too high, most of all in the magnets Fe and FeSn, at 1.7 and 2.6 times the measured."}, "notes": ["BoltzTraP2 interpolated the bands from 1160 irreducible k-points. The sums over the Fermi surface are at 300 K, without spin–orbit coupling. The plasma frequency is Drude's, unscreened. All electrons are taken to have one mean free path λ, which isn't calculated. Correlations that make electrons heavier are left out."], "values": {"plasma_frequency_eV": 2.03, "rms_fermi_velocity_1e5_m_per_s": 2.61, "resistivity_times_mean_free_path_1e-16_ohm_m2": 33.8, "lowest_plasma_frequency_eV": 1.83, "highest_plasma_frequency_eV": 2.36, "resistivity_times_mean_free_path_along_best_axis_1e-16_ohm_m2": 26.6, "resistivity_times_mean_free_path_along_worst_axis_1e-16_ohm_m2": 39.7}, "structure": {"cell": {"a": 8.912, "b": 4.349, "c": 14.952}, "sites": [["La", "4c", 0.004, 0.25, 0.1117], ["La", "4c", 0.1757, 0.25, 0.7009], ["La", "4c", 0.3495, 0.25, 0.9643], ["Ru", "4c", 0.2946, 0.25, 0.5499], ["Au", "4c", 0.1162, 0.25, 0.3124]], "relaxed_in": "r²SCAN", "starting_structure": "a guess, made by putting other elements into another crystal's structure, and relaxing or resizing it with learned potentials"}, "ground_state": {"method": "r²SCAN", "program": "dft", "energy_above_hull_meV_per_atom": 0, "magnetic_order": "none"}, "notes_on_the_results": {"notes": ["The plasma frequency is 2.36 eV along b, 1.87 along a and 1.83 along c, with a root mean square of 2.03. On their own k-mesh, these sums have 0.67 states per eV and atom at the Fermi level.", "The resistivity times λ is 26.6 × 10⁻¹⁶ Ω m² along b, 38.3 along a and 39.7 along c, with a harmonic mean of 33.8."]}, "run_times": {"this_property": ["r²SCAN single point with band energies, 10 runs (20 atoms, 84 k-points): from 35 s (bands at 38 k-points) to 2.9 min (bands at 320 k-points) on 16 vCPUs, summing to 17 min.", "BoltzTraP2, band interpolation and Boltzmann transport, 5 runs (20 atoms): from 3 s (12 bands, 38 irreducible k-points) to 8 s (13 bands, 1,160 irreducible k-points) on 4 vCPUs (AMD EPYC), summing to 20 s.", "Together these used 4.6 vCPU-hours."]}}